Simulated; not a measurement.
{"material": "amorphous Si₈₁Ta₁₉ oxide", "family": "silicate, aluminate and oxynitride glasses", "design": {"Al": 0, "Mg": 0, "Sr": 0, "La": 0, "Y": 0, "Sc": 0, "Ta": 19, "Ti": 0, "nitrogen": 0}, "nominal_atomic_percent": {"Si": 26.17, "Ta": 6.14, "O": 67.69}, "method": "One small cell of this glass, which a learned potential quenched from the melt. r²SCAN in the DFT code relaxed the atoms without spin, in a cell whose volume the potential had set, and HSE06 was run on the result. A gap lies between a cell's highest filled and lowest empty levels at Γ, so tail and defect states count. The formation energy is from the elements' crystals and O₂ and N₂ molecules, with no correction. The quench is many orders of magnitude faster than any real melt's, and the glass has no hydrogen or pores, so a deposited film may be denser or lighter. This composition may crystallise or unmix when it is really melted.", "check_against_measurements": "None of these values has been checked against measurements.", "atoms_in_the_cell": {"O": 52, "Si": 21, "Ta": 4}, "shows_crystalline_order": false, "formation_energy_ev_per_atom": -2.894, "r2scan_gap_ev": 3.096, "hse06_gap_ev": 4.327, "relaxation": {"converged": true, "steps": 8, "energy_change_ev": -0.139, "largest_force_left_ev_per_angstrom": 0.043}, "structure_from_the_learned_potential": {"cubic_cell_side_angstrom": 10.63, "positions_angstrom": {"O": [[7.678, 10.326, 5.156], [8.756, 5.275, 5.56], [6.542, 6.801, 6.108], [9.051, 3.135, 1.533], [6.317, 1.956, 4.693], [1.727, 10.003, 5.068], [7.435, 9.361, 10.545], [3.766, 6.289, 5.94], [0.997, 6.512, 6.385], [0.86, 6.635, 0.644], [4.247, 3.422, 3.208], [10.204, 5.743, 3.201], [3.566, 0.338, 9.201], [8.734, 1.149, 3.327], [9.849, 3.351, 4.053], [0.355, 1.653, 2.224], [5.14, 5.56, 1.465], [7.092, 6.756, 10.158], [6.259, 0.369, 8.925], [5.584, 4.642, 5.061], [5.486, 0.144, 6.513], [2.16, 2.517, 8.951], [7.557, 4.069, 10.29], [2.808, 1.702, 1.938], [3.02, 5.993, 10.56], [1.563, 10.018, 2.402], [7.78, 1.699, 6.854], [0.4, 7.231, 8.947], [2.147, 4.305, 7.023], [2.675, 6.542, 8.34], [5.277, 4.996, 9.479], [8.963, 0.179, 8.794], [1.159, 7.732, 3.612], [10.494, 2.923, 7.793], [9.064, 7.248, 7.123], [1.36, 0.571, 10.605], [5.312, 6.969, 3.785], [10.008, 0.741, 5.704], [7.649, 4.623, 3.375], [6.444, 2.839, 1.814], [5.338, 8.496, 9.187], [0.947, 4.772, 9.374], [3.187, 9.406, 7.164], [7.802, 1.421, 0.097], [1.968, 4.386, 2.388], [0.38, 8.936, 6.956], [10.004, 9.537, 3.884], [5.483, 8.077, 1.256], [3.778, 3.584, 0.57], [3.158, 6.999, 2.379], [7.519, 5.271, 7.978], [1.243, 0.442, 7.794]], "Si": [[7.659, 2.887, 0.75], [0.993, 9.313, 3.76], [9.105, 0.081, 4.48], [1.588, 6.276, 9.686], [6.757, 0.876, 5.832], [0.039, 7.416, 7.386], [2.071, 0.943, 9.189], [1.537, 0.783, 1.601], [4.284, 5.052, 0.138], [5.262, 6.213, 5.244], [1.692, 9.829, 6.697], [2.46, 5.927, 6.878], [3.143, 3.285, 2.036], [1.283, 3.676, 8.264], [6.883, 5.29, 9.469], [7.611, 0.155, 9.773], [9.678, 2.356, 2.782], [6.327, 8.157, 10.475], [4.759, 6.959, 2.241], [9.14, 4.841, 4.034], [7.948, 6.15, 6.671]], "Ta": [[6.089, 3.47, 3.617], [1.325, 6.242, 2.374], [4.787, 10.001, 8.156], [9.554, 1.342, 7.41]]}}, "structure_relaxed_by_dft": {"cubic_cell_side_angstrom": 10.63, "positions_angstrom": {"O": [[7.697, 10.299, 5.145], [8.777, 5.268, 5.56], [6.538, 6.792, 6.094], [9.065, 3.142, 1.524], [6.277, 1.905, 4.712], [1.747, 10.004, 5.097], [7.42, 9.381, 10.569], [3.757, 6.267, 5.93], [0.982, 6.496, 6.407], [0.866, 6.65, 0.662], [4.246, 3.435, 3.182], [10.175, 5.752, 3.173], [3.613, 0.452, 9.167], [8.732, 1.215, 3.39], [9.948, 3.373, 4.026], [0.318, 1.584, 2.187], [5.138, 5.571, 1.426], [7.063, 6.787, 10.126], [6.296, 0.332, 8.874], [5.599, 4.628, 5.055], [5.487, 0.077, 6.49], [2.09, 2.541, 9.012], [7.566, 4.108, 10.299], [2.798, 1.731, 1.937], [3.008, 5.97, 10.544], [1.648, 10.018, 2.426], [7.781, 1.664, 6.841], [0.388, 7.258, 8.964], [2.141, 4.298, 7.043], [2.659, 6.556, 8.335], [5.278, 4.999, 9.454], [8.972, 0.211, 8.815], [1.162, 7.744, 3.64], [10.464, 2.928, 7.784], [9.054, 7.246, 7.128], [1.427, 0.516, 10.611], [5.302, 6.929, 3.772], [10.004, 0.707, 5.736], [7.678, 4.52, 3.409], [6.454, 2.847, 1.822], [5.287, 8.548, 9.246], [0.907, 4.799, 9.361], [3.163, 9.378, 7.221], [7.771, 1.451, 0.084], [1.967, 4.401, 2.339], [0.37, 8.927, 6.964], [10.045, 9.592, 3.844], [5.475, 8.085, 1.283], [3.789, 3.574, 0.537], [3.144, 6.966, 2.355], [7.52, 5.274, 7.969], [1.268, 0.445, 7.804]], "Si": [[7.661, 2.922, 0.758], [1.035, 9.319, 3.769], [9.114, 0.084, 4.471], [1.584, 6.289, 9.681], [6.745, 0.819, 5.816], [0.027, 7.406, 7.401], [2.078, 0.963, 9.194], [1.561, 0.772, 1.604], [4.284, 5.049, 0.108], [5.256, 6.192, 5.236], [1.684, 9.811, 6.715], [2.458, 5.925, 6.885], [3.148, 3.311, 2.004], [1.252, 3.697, 8.267], [6.877, 5.306, 9.456], [7.608, 0.165, 9.785], [9.705, 2.37, 2.776], [6.312, 8.171, 10.508], [4.741, 6.94, 2.235], [9.16, 4.826, 4.03], [7.951, 6.144, 6.656]], "Ta": [[6.078, 3.434, 3.634], [1.311, 6.25, 2.384], [4.772, 10.012, 8.164], [9.539, 1.343, 7.413]]}}, "run_times": ["a learned potential's quench at 7 K/ps in LAMMPS, 4 melts to a run, 4 runs (399 to 403 atoms): 3,870 to 5,503 s each on 4 vCPUs (AMD EPYC).", "a learned potential's quench of 6 small cells in LAMMPS (77 atoms): 165 s on 4 vCPUs (AMD EPYC).", "r²SCAN relaxation, 6 runs (77 to 81 atoms): 23 to 76 s each on 16 vCPUs (AMD EPYC, Intel Xeon).", "r²SCAN single point, 6 runs (77 to 81 atoms): 6 to 12 s each on 16 vCPUs (AMD EPYC, Intel Xeon).", "HSE06 single point, 6 runs (77 to 81 atoms): 13 to 21 s each on 16 vCPUs (AMD EPYC, Intel Xeon)."]}